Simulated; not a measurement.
{"property": "local vibrational modes of a defect", "host": "hafnon, HfSiO₄", "formula": "HfSiO4", "defect": "P on a site of Si paired with a vacancy of Si", "symbol": "P_Si–v_Si", "charge": "0", "space_group_of_the_host": "I4_1/amd", "series": ["Local modes of P on a site of Si paired with another defect, in hafnon, HfSiO₄", "Local modes of P_Si–v_Si in hafnon, HfSiO₄, by charge", "Local modes of P_Si–v_Si(0) across hosts"], "method": "Every value is calculated by DFT, and not measured, in the plane-wave PAW program VASP 6.6.1, and is in the meta-GGA r²SCAN unless it's under another method's name. The cell has 96 sites, on the lattice of r²SCAN in our DFT code, with one mean-value k-point, a cutoff of 500 eV and the PAW files Hf_sv_GW, O_GW_new, P_GW and Si. Each run began with a rough one in PBEsol. The form and spin that it starts from were the lowest at this charge in HSE06, in a search of many sites, shapes and spins in our DFT code, on an earlier build, in which this charge is stable for some Fermi levels. That leaves out states whose carrier spreads into the host's bands. Such a search misses a lower form in about 4% of cases. r²SCAN relaxed that start, and moved each light atom (P#2 and O#1) by ±0.02 Å along three axes. The other force constants began as the perfect supercell's in r²SCAN, with guessed springs for new bonds. Those that a local mode needs were then calculated, by further moves along it, until at least 95% of it lay along calculated moves. That analysis is by our own code. To compare methods, the screened hybrid HSE06 and the GGAs PBEsol and RPBE were each set to relax the defect in that cell, and to move it there along the highest of those modes, up to three (only the highest of a degenerate set), allowing for a small change in their shape. All keep that one lattice. Each method's own would change its values. There is no dispersion term, spin–orbit coupling, temperature or zero-point expansion of the lattice.", "lab_check": "For modes of heavier atoms, r²SCAN passed a check against 45 measured lines in semiconductors, with none in an oxide. It found no mode for one. Its harmonic values of the rest were 2.0% off on average and 9% at worst, and its changes between defects in one host were 8% off, with the right sign in 269 of the 270 that were over 3%. HSE06 was about 2% off, and PBEsol and RPBE 3 to 4% too low. Over both H and heavier atoms, 45 isotope shifts were 4.6% off. Most of the measured lines were read in abstracts, reviews and tables, and no mode in a gap of the host's bands was among them.", "known_error": "In 95 defects in oxides, nitrides and other crystals with wide gaps, a cell of about twice this size changed local modes by 0.5% on average and 2.6% at most, but for one that relaxed otherwise. A 2×2×2 k-mesh changed those of about 120 defects by 0.2% on average and 3% at most. Harder PAW files at 950 eV changed 115 defects' modes by 0.5% on average and 7% at most. Moving every atom changed three defects' by at most 0.2%. A mode near a band's edge can count as local in one cell and not in another, and one can be missed if it's weakly localised, above all in a gap, or if it lies mostly on a displaced neighbour. Under 1,000 cm⁻¹ HSE06's values, which come from its forces, are now and then rough. ", "definitions": "A local mode here lies outside the perfect crystal's phonon bands (over 1% above their top, or in a gap and 2.5% clear of them), and has at least 30% of its kinetic energy on the light atoms and their neighbours. The defect's other atoms may have modes of their own, which are given apart, and only where they were calculated and lie over 2% above the bands. The point group is that of the atoms within about 3 Å of the defect, to 0.05 Å. Modes that it makes degenerate are given as one, at their mean, since the cell's shape and its k-points can split them, and can lower the point group too. Wavenumbers are harmonic unless they're called anharmonic, and are for each element's commonest isotope. Whether a mode shows in infrared absorption or Raman scattering isn't calculated. A light atom's force constants and own wavenumbers are with every other atom held, along its three principal axes, and aren't lines of a spectrum. Its quartiles are those of the wavenumbers among which its kinetic energy along that axis is shared once all atoms move. Inside the host's bands these are rough, since they rest mostly on the perfect crystal's force constants, and are no sharp lines. A small v is a vacancy.", "structure_in_r²SCAN": {"shape": "One O lies between the sites, with 1 O at 1.33 Å. One P lies on a 4-fold site of Si, with 4 O at 1.53 to 1.55 Å. A 3-fold site of O is empty, 1.34 Å from the O and 5.15 Å from the P. A 4-fold site of Si is empty, 1.13 Å from the O and 3.58 Å from the P. The two empty sites are 1.62 Å apart. Those two atoms are 4.40 Å apart.", "point_group": "C1", "atoms_Å": {"O#1": "0.000 0.000 0.000", "P#2": "-1.242 -3.514 0.431", "O#3": "-0.426 0.514 -1.145", "O#4": "-2.431 -3.503 -0.537", "O#5": "-1.183 -2.360 1.443", "O#6": "-0.067 -3.516 -0.558", "O#7": "-1.253 -4.703 1.427", "Hf#8": "2.114 -0.237 0.451", "Hf#9": "-1.380 -0.207 1.818"}, "largest_force_left_eV/Å": 0.006}, "electrons_in_r²SCAN": {"net_spin_μB": 1, "moments_in_the_atoms'_spheres_μB": {"O#1": 0.22, "O#3": 0.59}, "least_gap_within_one_spin_at_the_k_point_eV": 1.73, "energies_of_other_net_spins_above_it_unrelaxed_eV": {"3 μB": 3.95}}, "top_of_the_host's_phonon_bands_in_r²SCAN": "1117 cm⁻¹, from the force constants of a perfect cell of 180 sites. Those lack the long-range field of the longest longitudinal optical waves, which may lie higher, or in a gap. Without that field a gap among the optical bands can also close, and a mode in it then isn't listed.", "local_modes": [{"r²SCAN_wavenumber_cm⁻¹": 1158, "degeneracy": 1, "lies": "4% above the host's phonon bands, but so near them that the longest longitudinal optical waves, which the cell lacks, may reach it", "motion": "It mainly stretches O#3–O#1.", "shares_of_its_kinetic_energy": {"O#1": 0.47, "O#3": 0.43}, "moves_for_a_longest_of_1": {"O#1": "0.35 -0.37 0.86", "P#2": "-0.02 -0.04 -0.13", "O#3": "-0.31 0.39 -0.82", "O#4": "0.11 0.00 0.08", "O#5": "0.01 0.13 0.09", "O#6": "-0.07 0.00 0.06", "O#7": "0.00 -0.04 0.04"}, "changes_of_bonds_with_those_moves": {"P#2–O#4": -0.23, "P#2–O#6": -0.16, "P#2–O#5": 0.27, "P#2–O#7": 0.11, "O#1–O#3": 1.95, "O#1–Hf#8": -0.56, "O#1–Hf#9": -0.51}, "direction_of_O#1's_move": "31° from the c axis", "isotopes_in_r²SCAN": [{"change": "¹⁸O in place of ¹⁶O at O#1", "no_value": "It then mixes with other modes, or no longer counts as local."}, {"change": "¹⁸O in place of ¹⁶O at O#3", "no_value": "It then mixes with other modes, or no longer counts as local."}], "by_method_cm⁻¹": {"r²SCAN": 1158, "HSE06": 1261, "PBEsol": 1156, "RPBE": 1134}, "methods'_range_as_%_of_their_mean": 10.8}, {"r²SCAN_wavenumber_cm⁻¹": 1141, "degeneracy": 1, "lies": "2% above the host's phonon bands, but so near them that the longest longitudinal optical waves, which the cell lacks, may reach it", "shares_of_its_kinetic_energy": {"P#2": 0.23, "O#5": 0.11, "O#4": 0.1, "O#6": 0.09, "O#7": 0.04, "O#1": 0.04, "O#3": 0.03}, "moves_for_a_longest_of_1": {"O#1": "-0.21 0.20 -0.45", "P#2": "-0.04 -0.13 -0.99", "O#3": "0.16 -0.22 0.45", "O#4": "0.75 0.00 0.53", "O#5": "0.02 0.75 0.59", "O#6": "-0.70 0.01 0.51", "O#7": "-0.01 -0.48 0.37"}, "changes_of_bonds_with_those_moves": {"P#2–O#4": -1.57, "P#2–O#6": -1.48, "P#2–O#5": 1.7, "P#2–O#7": 1.14, "O#1–O#3": -1.07, "O#1–Hf#8": 0.32, "O#1–Hf#9": 0.25}, "direction_of_P#2's_move": "8° from the c axis", "isotopes_in_r²SCAN": [{"change": "¹⁸O in place of ¹⁶O at O#1", "no_value": "It then mixes with other modes, or no longer counts as local."}], "by_method_cm⁻¹": {"r²SCAN": 1141, "HSE06": 1152, "PBEsol": 1120, "RPBE": 1124}, "methods'_range_as_%_of_their_mean": 2.9}], "light_atoms_in_r²SCAN": [{"atom": "P#2", "neighbours_Å": {"O#4": 1.534, "O#6": 1.536, "O#5": 1.537, "O#7": 1.551}, "principal_axes": [{"axis": "0.05 0.11 0.99", "force_constant_eV/Å²": 74.6, "own_wavenumber_cm⁻¹": 809, "quartiles_cm⁻¹": [380, 660, 1110]}, {"axis": "0.99 0.15 -0.06", "force_constant_eV/Å²": 59.0, "own_wavenumber_cm⁻¹": 720, "quartiles_cm⁻¹": [350, 540, 1060]}, {"axis": "-0.15 0.98 -0.10", "force_constant_eV/Å²": 54.3, "own_wavenumber_cm⁻¹": 691, "quartiles_cm⁻¹": [320, 540, 980]}]}, {"atom": "O#1", "neighbours_Å": {"O#3": 1.325, "Hf#8": 2.175, "Hf#9": 2.292}, "principal_axes": [{"axis": "-0.39 0.35 -0.85", "force_constant_eV/Å²": 42.8, "own_wavenumber_cm⁻¹": 853, "quartiles_cm⁻¹": [280, 1140, 1160]}, {"axis": "0.91 0.04 -0.41", "force_constant_eV/Å²": 14.8, "own_wavenumber_cm⁻¹": 501, "quartiles_cm⁻¹": [480, 510, 530]}, {"axis": "0.11 0.94 0.34", "force_constant_eV/Å²": 4.11, "own_wavenumber_cm⁻¹": 264, "quartiles_cm⁻¹": [220, 250, 300]}]}], "bonds_by_method_Å": {"mean from P#2 to O#4, O#6, O#5 and O#7": {"r²SCAN": 1.539, "HSE06": 1.538, "PBEsol": 1.549, "RPBE": 1.549}, "O#1–O#3": {"r²SCAN": 1.325, "HSE06": 1.303, "PBEsol": 1.323, "RPBE": 1.335}}, "host_crystal": {"primitive_cell_Å": ["3.2906 3.2906 2.9854", "-3.2906 -3.2906 2.9854", "3.2906 -3.2906 -2.9854"], "supercell_matrices": {"96 sites": [[-2, 0, 0], [0, 0, -2], [-2, -2, -2]]}}, "run_times": ["r²SCAN relaxation, force constants and local modes, in VASP, in the small cell (95 atoms): 6,644 s on 32 vCPUs (AMD EPYC).", "HSE06 relaxation and displacements, in VASP, in the small cell (95 atoms): 8,781 s on 32 vCPUs (AMD EPYC).", "PBEsol relaxation and displacements, in VASP, in the small cell (95 atoms): 2,234 s on 16 vCPUs (AMD EPYC).", "RPBE relaxation and displacements, in VASP, in the small cell (95 atoms): 3,564 s on 16 vCPUs (AMD EPYC).", "r²SCAN single point at another spin, in VASP, in the small cell (95 atoms): 215 s on 16 vCPUs (AMD EPYC)."]}